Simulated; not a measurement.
{"material": "P-4m2 HgCdTe₂(100) [zincblende (110)] on I-42d CuInS₂(110)", "family": "junctions of semiconductors and insulators", "design": {"substrate": "CuInS2", "film": "HgCdTe2", "fit": 1}, "method": "One abrupt interface between two stoichiometric slabs in vacuum, at 0 K, with the film strained to the substrate. Indices are on the axes of each space group's standard setting. Each crystal was relaxed beforehand in r²SCAN+rVV10 in VASP. The learned potential PET-MAD ranked its faces and endings, and with D3 chose the arrangement, and but for magnetic metals and some other magnets set the film's thinning and inner displacements and each slab's far face, which DFT holds as they are. r²SCAN+rVV10 in our DFT code (PAW, 480 eV, dipole correction) relaxed up to 6 Å on each side of the interface, and the same atoms of each slab alone, for up to three pairs of endings. The values are those of the pair with the highest work of separation less the cost of its two cuts, which is the potential's less what the bare slabs gain in DFT. Band edges are those of the unstrained bulk crystals in HSE06, plus any spin–orbit shift from r²SCAN in VASP, lined up by the atoms' potentials in each slab's middle, and followed to the interface along any field there.", "check_against_measurements": {"summary": "The valence offsets were compared with published measurements on 103 pairs, whatever face was measured, and the conduction offsets on 40, many of them derived from measured gaps. They were 0.91 and 0.93 eV off (root mean square). Half of the valence offsets were within 0.38 eV, but 19 missed by over 1 eV, and the worst by 3.9 eV. Sorted afterwards, those with a face that is said to be made neutral by a partly filled plane, or with a warning of a field, did no better than predicting no change, and those with a gap of over 6 eV were about 1.2 eV off. The work and the dipole are unchecked. About a fifth of the library was added after this comparison: most of its magnets, ordered alloys and semimetals, every crystal of over 24 atoms, and those with Pr, Nd or a noble gas.", "properties": {"valence offset": {"bar": "missed, with a mean error in a change of 0.92 eV, against a bar of 0.35 and 1.76 for predicting no change", "least_change_taken_as_resolved": "0.95 eV"}, "conduction offset": {"bar": "missed, with a mean error in a change of 0.70 eV, against a bar of 0.35 and 1.42 for predicting no change", "least_change_taken_as_resolved": "0.95 eV"}}}, "known_limit": "Our DFT code often warns that a k-mesh, which is shifted off Γ, lacks the crystal's symmetry. For 107 bulk crystals with that warning, the HSE06 gaps were within 0.1 eV of VASP's. Its effect on the slabs is untested.", "warnings": ["Spin–orbit coupling may close or invert HgCdTe₂'s gap, which these edges don't allow for, so they may be out by a few tenths of an eV.", "Under this face, HgCdTe₂'s ordered cell has planes with unlike shares of Hg and Cd, where a random alloy's are alike. So its bare levels and the values belong to this ordering and ending, and needn't be the alloy's.", "HgCdTe₂ is a small ordered cell, which stands for a crystal whose mixed atoms are usually disordered. Its gap and band edges may differ from a random one's by a few tenths of an eV.", "Nothing tests how far the two crystals would react in time, or whether this interface could be grown. Other faces, endings or oxygen contents can give very different values."], "caution": "Some of these results are doubtful; see the notes after them.", "substrate": {"formula": "CuInS2", "space_group": "I-42d", "lattice_lengths_A": [5.497, 5.497, 11.102], "face": "(110)", "cells_in_the_ending": 1, "outer_planes_before_relaxing": "CuInS₂, CuInS₂ at 2.1 Å", "on_the_relaxed_bare_face": "each element's outermost atom lies at a depth of 0.0 Å for S, 0.7 Å for In and 0.8 Å for Cu", "hse06_gap_eV": 1.19, "r2scan_rvv10_gap_without_spin_orbit_coupling_eV": 0.36, "spin_orbit_coupling_included": true, "bare_ionisation_energy_eV": 5.83, "bare_electron_affinity_eV": 4.64}, "film": {"formula": "HgCdTe2", "space_group": "P-4m2", "lattice_lengths_A": [4.609, 4.609, 6.555], "face": "(100)", "cells_in_the_ending": 1, "outer_planes_before_relaxing": "CdTe, HgTe at 2.3 Å", "on_the_relaxed_bare_face": "each element's outermost atom lies at a depth of 0.0 Å for Te, 0.9 Å for Cd and 2.5 Å for Hg", "note": "The lattice lengths are the unstrained crystal's, and the bare levels the strained film's.", "hse06_gap_eV": 0.43, "r2scan_rvv10_gap_without_spin_orbit_coupling_eV": 0.29, "spin_orbit_coupling_included": true, "bare_ionisation_energy_eV": 5.05, "bare_electron_affinity_eV": 4.62}, "fit": "3 cells of HgCdTe₂(100) on 2 of CuInS₂(110), with [011] along [1-10], in 86.3 Å² and 156 atoms; the film is strained by −1.8% and −3.0% in the plane and +2.6% along its normal", "values": {"valence_offset_eV": 0.18, "conduction_offset_eV": -0.58, "work_of_separation_J_per_m2": 0.42, "shortest_distance_across_A": 2.6, "interface_dipole_eV": -0.6, "alignment": "straddling (type I), with the lower conduction edge in HgCdTe₂ and the higher valence edge in HgCdTe₂"}, "standard_errors": {"valence_offset_eV": 0.2, "conduction_offset_eV": 0.2, "interface_dipole_eV": 0.2}, "definitions": {"valence_offset_eV": "The film's valence edge less the substrate's.", "conduction_offset_eV": "The film's conduction edge less the substrate's.", "work_of_separation_J_per_m2": "The energy to part the interface into two relaxed slabs, with the film still strained.", "shortest_distance_across_A": "The shortest distance between an atom of the substrate and one of the film.", "interface_dipole_eV": "How far joining raises the film's levels against the substrate's, from where a common vacuum level puts them.", "standard_errors": "Rough allowances for tied endings, a field in a slab, charge in r²SCAN's bands or a semimetal's gap on the k-mesh. They aren't statistical, and leave out the method's own error."}, "search": ["the learned potential PET-MAD, with D3's dispersion, relaxed 64 placings of 2 pairs of endings, and has a work of separation of 0.45 J/m² for this one", "CuInS₂ ends, before relaxing and in one cell of its face, in CuInS₂, CuInS₂ at 2.1 Å", "HgCdTe₂ ends, before relaxing and in one cell of its face, in CdTe, HgTe at 2.3 Å", "HgCdTe₂'s indices are on its ordered cell's axes, and its (100) is the (110) face of its parent zincblende"], "other_endings": ["in the same DFT with HgCdTe₂ ending in HgTe, CdTe at 2.3 Å, which ranks 0.12 J/m² behind: valence offset +0.08 eV, conduction offset −0.68 eV, dipole −0.57 eV and work of separation 0.30 J/m², with a bare ionisation energy of 5.18 eV for HgCdTe₂ and Hg–S nearest across (its joined cell's furthest atom, of Hg, moved 0.95 Å; less sure, for charge in r²SCAN's own bands)"], "bonding": "shortest distance across 2.60 Å (Cd–S, the film's atom first); contacts within 1.17 times their covalent radii and 0.7 Å of both atoms' shortest: Cd–S 2.3 per nm² at 2.60–2.68 Å, Te–In 2.3 per nm² at 2.85–2.87 Å, Cd–Cu 1.2 per nm² at 2.86 Å", "structure": {"cell_A": [[4.459, 6.368, 0.0], [-9.094, 6.368, 0.0], [0.0, 0.0, 60.48]], "symbols": "S Cu In S S Cu In S S Cu In S S Cu In S S Cu In S S Cu In S S Cu In S S Cu In S S Cu In S S Cu In S S Cu In S S Cu In S S Cu In S S Cu In S S Cu In S S Cu In S S Cu In S S Cu In S S Cu In S S Cu In S S Cu In S S Cu In S S Cu In S S Cu In S Hg Te Cd Te Hg Te Cd Te Hg Te Cd Te Hg Te Cd Te Hg Te Cd Te Hg Te Cd Te Hg Te Cd Te Hg Te Cd Te Hg Te Cd Te Hg Te Cd Te Hg Te Cd Te Hg Te Cd Te Hg Te Cd Te Hg Te Cd Te Hg Te Cd Te", "substrate_atoms": 96, "positions_from_the_learned_potential_A": [[-3.39, 7.21, 7.53], [-0.85, 2.98, 8.2], [1.35, 6.0, 8.14], [1.05, 3.77, 7.4], [-4.75, 10.28, 9.47], [2.06, 3.31, 9.39], [-2.25, 6.4, 9.55], [-6.77, 7.34, 9.69], [1.14, 4.06, 11.38], [-5.69, 6.37, 11.49], [-1.18, 3.18, 11.49], [-3.5, 7.07, 11.61], [-6.91, 7.07, 13.32], [0.0, 0.0, 13.44], [2.23, 3.18, 13.44], [-4.55, 10.44, 13.55], [-3.39, 7.26, 15.27], [-1.16, 3.18, 15.38], [-5.71, 6.37, 15.38], [1.03, 3.89, 15.49], [-4.68, 10.26, 17.21], [-6.86, 9.55, 17.32], [0.0, 0.0, 17.32], [-6.78, 7.26, 17.44], [1.16, 4.07, 19.16], [-5.71, 6.37, 19.27], [-1.16, 3.18, 19.27], [-3.52, 7.07, 19.38], [-6.91, 7.07, 21.1], [0.0, 0.0, 21.21], [-6.86, 9.55, 21.21], [-4.55, 10.44, 21.32], [-3.39, 7.26, 23.04], [-1.16, 3.18, 23.16], [-5.71, 6.37, 23.16], [1.03, 3.89, 23.27], [-4.65, 10.22, 24.94], [-6.83, 9.51, 25.07], [-4.64, 12.68, 25.09], [-6.78, 7.21, 25.25], [1.18, 4.1, 26.86], [-5.84, 6.34, 27.19], [-1.08, 3.19, 26.73], [-3.58, 7.08, 27.15], [-6.81, 7.13, 29.12], [-8.75, 6.43, 28.35], [2.09, 3.24, 29.03], [-4.77, 10.64, 28.75], [-1.08, 0.84, 7.53], [-3.17, 9.35, 8.2], [-5.43, 6.0, 8.14], [-1.27, 10.14, 7.4], [-2.43, 3.92, 9.47], [-4.72, 3.31, 9.39], [-9.03, 6.4, 9.55], [0.01, 7.34, 9.69], [-5.64, 4.06, 11.38], [1.09, 6.37, 11.49], [-3.5, 9.55, 11.49], [3.27, 7.07, 11.61], [-0.13, 7.07, 13.32], [-2.32, 6.37, 13.44], [-4.55, 3.18, 13.44], [-2.23, 4.07, 13.55], [-1.07, 0.89, 15.27], [-3.48, 9.55, 15.38], [1.07, 6.37, 15.38], [-1.29, 10.26, 15.49], [-2.36, 3.89, 17.21], [-0.09, 9.55, 17.32], [-2.32, 6.37, 17.32], [-0.0, 7.26, 17.44], [-5.62, 4.07, 19.16], [1.07, 6.37, 19.27], [-3.48, 9.55, 19.27], [3.26, 7.07, 19.38], [-0.13, 7.07, 21.1], [-2.32, 6.37, 21.21], [-0.09, 9.55, 21.21], [-2.23, 4.07, 21.32], [-1.07, 0.89, 23.04], [-3.48, 9.55, 23.16], [1.07, 6.37, 23.16], [-1.29, 10.26, 23.27], [-2.47, 3.94, 24.85], [-0.18, 9.56, 25.19], [-2.34, 6.39, 25.11], [-0.02, 7.26, 25.24], [-5.59, 4.06, 27.1], [0.85, 6.37, 27.22], [-3.45, 9.55, 27.04], [3.14, 7.13, 27.04], [-0.0, 7.17, 29.21], [-1.85, 6.3, 28.35], [-4.31, 3.26, 29.15], [-1.98, 4.08, 28.79], [-3.64, 8.65, 52.23], [-5.91, 7.3, 53.08], [-5.89, 6.04, 50.56], [-3.69, 10.73, 50.42], [-3.65, 9.12, 48.11], [-5.91, 7.45, 48.1], [-5.92, 5.93, 45.74], [-3.72, 10.66, 45.74], [-3.65, 9.12, 43.38], [-5.91, 7.45, 43.37], [-5.92, 5.93, 41.01], [-3.72, 10.66, 41.01], [-3.65, 9.12, 38.65], [-5.91, 7.45, 38.65], [-5.92, 5.93, 36.28], [-3.72, 10.66, 36.29], [-3.33, 9.1, 34.06], [-5.79, 7.47, 33.92], [-6.35, 6.16, 31.51], [-3.53, 10.27, 31.62], [0.88, 8.65, 52.23], [-1.39, 7.3, 53.08], [-1.37, 6.04, 50.56], [-3.63, 4.36, 50.42], [-3.59, 2.76, 48.11], [-1.39, 7.45, 48.1], [-1.4, 5.93, 45.74], [-3.66, 4.29, 45.74], [-3.59, 2.76, 43.38], [-1.39, 7.45, 43.37], [-1.4, 5.93, 41.01], [-3.66, 4.29, 41.01], [-3.59, 2.76, 38.65], [-1.39, 7.45, 38.65], [-1.4, 5.93, 36.28], [-3.66, 4.29, 36.29], [-3.83, 2.84, 33.86], [-1.3, 7.18, 33.74], [-1.25, 5.79, 31.17], [-3.91, 4.61, 31.62], [0.93, 2.28, 52.23], [3.13, 7.3, 53.08], [3.14, 6.04, 50.56], [0.89, 4.36, 50.42], [0.93, 2.76, 48.11], [-1.33, 1.08, 48.1], [3.12, 5.93, 45.74], [0.86, 4.29, 45.74], [0.93, 2.76, 43.38], [-1.33, 1.08, 43.37], [3.12, 5.93, 41.01], [0.86, 4.29, 41.01], [0.93, 2.76, 38.65], [-1.33, 1.08, 38.65], [3.12, 5.93, 36.28], [0.86, 4.29, 36.29], [0.96, 2.5, 34.14], [-1.46, 1.14, 33.92], [3.32, 5.35, 32.23], [0.97, 4.03, 31.49]], "relaxed_positions_A": [[-3.39, 7.21, 7.53], [-0.85, 2.98, 8.2], [1.35, 6.0, 8.14], [1.05, 3.77, 7.4], [-4.75, 10.28, 9.47], [2.06, 3.31, 9.39], [-2.25, 6.4, 9.55], [-6.77, 7.34, 9.69], [1.14, 4.06, 11.38], [-5.69, 6.37, 11.49], [-1.18, 3.18, 11.49], [-3.5, 7.07, 11.61], [-6.91, 7.07, 13.32], [0.0, 0.0, 13.44], [2.23, 3.18, 13.44], [-4.55, 10.44, 13.55], [-3.39, 7.26, 15.27], [-1.16, 3.18, 15.38], [-5.71, 6.37, 15.38], [1.03, 3.89, 15.49], [-4.68, 10.26, 17.21], [-6.86, 9.55, 17.32], [0.0, 0.0, 17.32], [-6.78, 7.26, 17.44], [1.16, 4.07, 19.16], [-5.71, 6.37, 19.27], [-1.16, 3.18, 19.27], [-3.52, 7.07, 19.38], [-6.91, 7.07, 21.1], [0.0, 0.0, 21.21], [-6.86, 9.55, 21.21], [-4.55, 10.44, 21.32], [-3.39, 7.26, 23.04], [-1.16, 3.18, 23.16], [-5.71, 6.37, 23.16], [1.03, 3.89, 23.27], [-4.65, 10.21, 24.95], [-6.83, 9.52, 25.08], [-4.64, 12.68, 25.08], [-6.78, 7.22, 25.26], [1.18, 4.1, 26.87], [-5.8, 6.35, 27.19], [-1.09, 3.17, 26.74], [-3.56, 7.08, 27.18], [-6.81, 7.11, 29.13], [-8.75, 6.45, 28.36], [2.1, 3.21, 29.01], [-4.78, 10.65, 28.77], [-1.08, 0.84, 7.53], [-3.17, 9.35, 8.2], [-5.43, 6.0, 8.14], [-1.27, 10.14, 7.4], [-2.43, 3.92, 9.47], [-4.72, 3.31, 9.39], [-9.03, 6.4, 9.55], [0.01, 7.34, 9.69], [-5.64, 4.06, 11.38], [1.09, 6.37, 11.49], [-3.5, 9.55, 11.49], [3.27, 7.07, 11.61], [-0.13, 7.07, 13.32], [-2.32, 6.37, 13.44], [-4.55, 3.18, 13.44], [-2.23, 4.07, 13.55], [-1.07, 0.89, 15.27], [-3.48, 9.55, 15.38], [1.07, 6.37, 15.38], [-1.29, 10.26, 15.49], [-2.36, 3.89, 17.21], [-0.09, 9.55, 17.32], [-2.32, 6.37, 17.32], [-0.0, 7.26, 17.44], [-5.62, 4.07, 19.16], [1.07, 6.37, 19.27], [-3.48, 9.55, 19.27], [3.26, 7.07, 19.38], [-0.13, 7.07, 21.1], [-2.32, 6.37, 21.21], [-0.09, 9.55, 21.21], [-2.23, 4.07, 21.32], [-1.07, 0.89, 23.04], [-3.48, 9.55, 23.16], [1.07, 6.37, 23.16], [-1.29, 10.26, 23.27], [-2.47, 3.93, 24.86], [-0.18, 9.56, 25.19], [-2.34, 6.39, 25.1], [-0.02, 7.26, 25.24], [-5.58, 4.06, 27.11], [0.88, 6.37, 27.21], [-3.46, 9.55, 27.04], [3.14, 7.12, 27.04], [0.02, 7.15, 29.21], [-1.84, 6.3, 28.37], [-4.31, 3.25, 29.14], [-1.98, 4.06, 28.81], [-3.65, 8.64, 52.23], [-5.91, 7.28, 53.08], [-5.9, 6.03, 50.56], [-3.69, 10.72, 50.42], [-3.65, 9.11, 48.11], [-5.92, 7.44, 48.1], [-5.92, 5.92, 45.74], [-3.72, 10.64, 45.74], [-3.65, 9.11, 43.38], [-5.92, 7.44, 43.38], [-5.92, 5.92, 41.01], [-3.72, 10.64, 41.02], [-3.65, 9.11, 38.65], [-5.92, 7.44, 38.65], [-5.92, 5.92, 36.28], [-3.72, 10.64, 36.29], [-3.29, 9.1, 34.05], [-5.78, 7.47, 33.94], [-6.37, 6.16, 31.5], [-3.54, 10.26, 31.62], [0.87, 8.64, 52.23], [-1.4, 7.28, 53.08], [-1.38, 6.03, 50.56], [-3.63, 4.35, 50.42], [-3.59, 2.74, 48.11], [-1.4, 7.44, 48.1], [-1.41, 5.92, 45.74], [-3.66, 4.27, 45.74], [-3.59, 2.74, 43.38], [-1.4, 7.44, 43.38], [-1.41, 5.92, 41.01], [-3.66, 4.27, 41.02], [-3.59, 2.74, 38.65], [-1.4, 7.44, 38.65], [-1.41, 5.92, 36.28], [-3.66, 4.27, 36.29], [-3.86, 2.85, 33.84], [-1.28, 7.16, 33.76], [-1.26, 5.78, 31.13], [-3.91, 4.62, 31.63], [0.93, 2.27, 52.23], [3.12, 7.28, 53.08], [3.14, 6.03, 50.56], [0.88, 4.35, 50.42], [0.92, 2.74, 48.11], [-1.34, 1.07, 48.1], [3.11, 5.92, 45.74], [0.86, 4.27, 45.74], [0.92, 2.74, 43.38], [-1.34, 1.07, 43.38], [3.11, 5.92, 41.01], [0.86, 4.27, 41.02], [0.92, 2.74, 38.65], [-1.34, 1.07, 38.65], [3.11, 5.92, 36.28], [0.86, 4.27, 36.29], [0.96, 2.49, 34.11], [-1.46, 1.14, 33.92], [3.3, 5.32, 32.24], [0.95, 4.01, 31.5]], "largest_force_eV_per_A": 0.041}, "notes_on_the_results": {"warnings": ["In r²SCAN's narrower gaps the two crystals' bands overlap, so charge that passes between them may make the offsets too small."]}, "run_times": ["structure search with the learned potential PET-MAD and D3 (156 atoms): 353 s on 16 vCPUs (AMD EPYC).", "r²SCAN+rVV10 potentials and edges of a bulk crystal in our DFT code, 2 runs (4 to 8 atoms): 4 to 5 s each on 16 vCPUs (AMD EPYC).", "HSE06 band edges of a bulk crystal in our DFT code, 2 runs (4 to 8 atoms): 8 to 9 s each on 16 vCPUs (AMD EPYC).", "r²SCAN+rVV10 relaxation of a slab in our DFT code, 5 runs (60 to 156 atoms): 71 to 549 s each on 16 vCPUs (AMD EPYC).", "r²SCAN+rVV10 single point of a slab in our DFT code, 5 runs (60 to 156 atoms): 59 to 575 s each on 16 vCPUs (AMD EPYC, Intel Xeon)."]}